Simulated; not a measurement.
{"formula": "Pd8CuZn2", "space_group": "C2/m", "property": "plasma frequency and Fermi velocity", "method": {"name": "r²SCAN", "program": "The DFT code and BoltzTraP2 26.3.1", "known_error": "In our tests on 28 metals, its plasma frequencies missed the measured ones by 13% in the median and were mostly too high, most of all in the magnets Fe and FeSn, at 1.7 and 2.6 times the measured."}, "notes": ["BoltzTraP2 interpolated the bands from 8294 irreducible k-points. The sums over the Fermi surface are at 300 K, without spin–orbit coupling. The plasma frequency is Drude's, unscreened. All electrons are taken to have one mean free path λ, which isn't calculated. Correlations that make electrons heavier are left out."], "values": {"plasma_frequency_eV": 3.9, "rms_fermi_velocity_1e5_m_per_s": 3.4, "resistivity_times_mean_free_path_1e-16_ohm_m2": 14.1, "lowest_plasma_frequency_eV": 3.51, "highest_plasma_frequency_eV": 4.34, "resistivity_times_mean_free_path_along_best_axis_1e-16_ohm_m2": 13.0, "resistivity_times_mean_free_path_along_worst_axis_1e-16_ohm_m2": 17.2}, "structure": {"cell": {"a": 13.586, "b": 3.955, "c": 6.175, "beta": 107.99}, "sites": [["Pd", "4i", 0.0978, 0, 0.4568], ["Pd", "4i", 0.1784, 0, 0.9181], ["Pd", "4i", 0.3566, 0, 0.8021], ["Pd", "4i", 0.4556, 0, 0.268], ["Cu", "2a", 0, 0, 0], ["Zn", "4i", 0.2762, 0, 0.353]], "relaxed_in": "r²SCAN", "starting_structure": "a guess, made by putting other elements into a known structure and scaling its cell"}, "ground_state": {"method": "r²SCAN", "program": "dft", "energy_above_hull_meV_per_atom": 22, "magnetic_order": "none"}, "notes_on_the_results": {"notes": ["The plasma frequency is 4.34 eV at 31° from [101], 3.82 along b and 3.51 at 12° from [10−1], with a root mean square of 3.90. On their own k-mesh, these sums have 0.72 states per eV and atom at the Fermi level.", "The resistivity times λ is 17.2 × 10⁻¹⁶ Ω m² at 13° from [10−1] and 13.0 across that direction, with a harmonic mean of 14.1."]}, "run_times": {"this_property": ["r²SCAN single point with band energies, 22 runs (11 atoms, 336 k-points): from 10 s (bands at 473 k-points) to 53 s (bands at 743 k-points) on 16 vCPUs, summing to 11 min.", "BoltzTraP2, band interpolation and Boltzmann transport, 4 runs (11 atoms, 8 bands): from 6 s (128 irreducible k-points) to 38 s (2,974 irreducible k-points) on 4 vCPUs (AMD EPYC), summing to 61 s.", "BoltzTraP2, band interpolation and Boltzmann transport (11 atoms, 8 bands, 8,294 irreducible k-points): 3.9 min on 32 vCPUs (Intel Xeon).", "Together these used 5.2 vCPU-hours."]}}